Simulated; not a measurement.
{"title": "Ordered monolayers of R–OH (R = octadecyl) on bare tetragonal SrTiO₃(001), TiO₂-ended", "method": "Plane-wave PAW DFT in VASP 6.6.1, at 0 K with no vibrations. rev-vdW-DF2 relaxed the structures, and r²SCAN+rVV10, optB88-vdW and BEEF-vdW are single points on those. The three vdW-DFs use VASP's recommended PAW datasets at 500 eV, and r²SCAN+rVV10 harder ones at 600 eV. The single points have real-space projectors, a dipole correction and on a metal a finer mesh of k-points than the relaxations. Smearing is Gaussian, of 0.15 eV on a metal and otherwise 0.03, and energies are extrapolated to none. At each density, rigid molecules with extended chains were packed from random starts, the learned potential PET-MAD-S with D3 relaxed and varied the best of those, and DFT relaxed the lowest few. The free molecule is the lowest of up to four conformers, with its chain extended. A second search on the potential began from the lowest arrangements of the heads and their protons that it had found with ethyl tails.", "known_errors": "This kind of calculation missed our marks against measured monolayers, each of which was compared at its measured density, or else at the one with the lowest energy per molecule. For 33 layers the change of work function was off by 0.5 to 0.6 eV (69 to 87%, by the functional), mostly too negative, which is about as poor as guessing one value. Only 8 of those were measured from a clean face, and there rev-vdW-DF2 was off by 0.4 eV (56%). The tilts of 22 were off by 23° (109%), mostly too large. The thicknesses of 13 were off by 18%, and the densities of 18 by 19%, both mostly too small. The energies are unchecked. A second, harder search of 55 random layers found a packing over 0.1 eV lower for 3 of them, by up to 0.3 eV (16%). It moved their changes of work function, which depend strongly on the packing, by about 0.14 eV (12%) on average, and by up to 1.6 eV. Finer k-points moved 16 layers' energies by at most 0.02 eV (0.3% on average). The layer is a perfect crystal with at most three molecules in its cell, on a flat face. So small a cell can space the heads unevenly, which overstates a layer's crowding. A real layer has disordered chains, domains and pinholes, and may rebuild the face, as thiolates do on Cu, Ag and Au by binding adatoms. The search started from the stated form of the head, with acidic protons free to move, so another form may be lower. No barrier to forming the layer, or to its falling apart, was calculated. The energies leave out the entropy that a gas loses on binding, and any solvent, so they don't by themselves say which density forms. ", "face": {"name": "bare tetragonal SrTiO₃(001), TiO₂-ended", "made": "The slab was cut from the bulk crystal, with 5 planes, of which the lowest 2 are held. Its back is bare and relaxed. It keeps the lattice constants of r²SCAN+rVV10, and was relaxed again in each layer's own cell.", "caveat": "This slab is the plain cut of the crystal's low-temperature form, and leaves out any reconstruction of the real face."}, "molecule": {"formula": "C₁₈H₃₈O", "smiles": "OCCCCCCCCCCCCCCCCCC", "R": "octadecyl"}, "equation": "R–OH → RO* + H*", "notation": "* marks what is on the face, and a negative energy is downhill from the clean face and the gas. The H* is on one of the face's anions. A tilt is from the face's normal, and the thickness runs from the clean face's highest atom to each molecule's highest, both other than H, and is averaged over the cell's molecules. The change of work function is that of the vacuum level over the face, against that under the slab. It leaves out band bending.", "layers": [{"molecules_per_nm²": 4.95, "area_per_molecule_Å²": 20.2, "molecules_in_the_cell": 3, "k_points": "3×2", "energy_of_the_equation_per_molecule_eV": {"rev-vdW-DF2": -2.8, "r²SCAN+rVV10": -2.96, "optB88-vdW": -3.49, "BEEF-vdW": -2.26}, "energy_per_area_in_rev-vdW-DF2_eV_per_nm²": -13.8, "change_of_work_function_eV": {"rev-vdW-DF2": -0.92, "r²SCAN+rVV10": -0.82, "optB88-vdW": -0.91, "BEEF-vdW": -0.86}, "tilt_of_each_tail_degrees": [31, 30, 31], "thickness_Å": 21.8, "gauche_bonds_within_the_cell's_tails": 0, "each_molecule's_bonds_to_the_face_Å": ["O–Ti 2.24", "O–Ti 1.84", "O–Ti 1.90"], "packings_relaxed_with_the_potential": 476, "DFT's_other_packings_above_it_eV_per_molecule": [0.04, 0.05], "notes_on_the_results": {"doubts": ["Protons moved as it relaxed. In each cell the molecules have given 2 to the face, where by the equation they give 3. The values are of the relaxed structure."]}}, {"molecules_per_nm²": 3.3, "area_per_molecule_Å²": 30.3, "molecules_in_the_cell": 1, "k_points": "3×3", "energy_of_the_equation_per_molecule_eV": {"rev-vdW-DF2": -2.89, "r²SCAN+rVV10": -3.05, "optB88-vdW": -3.58, "BEEF-vdW": -2.47}, "energy_per_area_in_rev-vdW-DF2_eV_per_nm²": -9.6, "change_of_work_function_eV": {"rev-vdW-DF2": -0.68, "r²SCAN+rVV10": -0.56, "optB88-vdW": -0.66, "BEEF-vdW": -0.62}, "tilt_of_each_tail_degrees": [54], "thickness_Å": 15.1, "gauche_bonds_within_the_cell's_tails": 0, "each_molecule's_bonds_to_the_face_Å": ["O–Ti 1.82"], "packings_relaxed_with_the_potential": 202, "DFT's_other_packings_above_it_eV_per_molecule": [0.04, 0.04]}], "between_the_densities": {"molecules_per_nm²_with_the_lowest_energy_per_molecule": {"rev-vdW-DF2": 3.3, "r²SCAN+rVV10": 3.3, "optB88-vdW": 3.3, "BEEF-vdW": 3.3}, "one_density_is_within_0.05_eV_of_the_lowest_in_every_method": true, "energy_of_each_added_molecule_eV": {"from 3.30 to 4.95 per nm²": {"rev-vdW-DF2": -2.6, "r²SCAN+rVV10": -2.8, "optB88-vdW": -3.3, "BEEF-vdW": -1.8}}, "note": "An added molecule's energy is a small difference between two layers, which magnifies their errors several times."}, "structure_of_one_layer": {"molecules_per_nm²": 4.95, "cell_Å": [[5.502, 0.0, 0.0], [0.0, 11.005, 0.0], [0.0, 0.0, 54.0]], "atoms_Å": ["Ti 2.75 2.67 1.09 held", "Ti 5.50 10.92 1.09 held", "O 1.37 1.44 1.02 held", "O 4.13 4.18 1.00 held", "O 4.11 1.43 1.01 held", "O 1.38 4.19 1.01 held", "Sr 5.50 2.71 2.84 held", "Sr 2.74 10.96 2.84 held", "O 2.76 2.79 2.94 held", "O 5.49 0.02 2.94 held", "Ti 5.49 10.98 4.93", "Ti 2.75 2.72 4.87", "O 4.22 4.01 4.93", "O 1.26 1.50 4.87", "O 1.49 4.23 4.98", "O 4.01 1.28 4.86", "Sr 2.74 10.92 6.80", "Sr 5.50 2.81 6.80", "O 0.00 0.22 6.95", "O 2.79 2.58 6.91", "Ti 2.77 2.88 8.72", "Ti 5.51 10.82 8.83", "O 1.94 1.09 9.11", "O 4.04 4.21 8.72", "O 4.62 1.64 9.24", "O 1.27 3.85 8.82", "Ti 2.75 8.17 1.09 held", "Ti 5.50 5.42 1.09 held", "O 1.37 6.94 1.02 held", "O 4.13 9.68 1.00 held", "O 4.11 6.93 1.01 held", "O 1.38 9.69 1.01 held", "Sr 5.50 8.21 2.84 held", "Sr 2.74 5.46 2.84 held", "O 2.76 8.29 2.94 held", "O 5.49 5.52 2.94 held", "Ti 5.49 5.49 4.98", "Ti 2.74 8.20 4.97", "O 4.23 9.56 4.97", "O 1.25 7.00 4.89", "O 1.46 9.76 4.95", "O 4.01 6.77 4.87", "Sr 2.73 5.56 6.91", "Sr 5.46 8.16 6.89", "O -0.01 5.52 6.88", "O 2.79 8.19 6.85", "Ti 2.65 8.17 8.98", "Ti 5.42 5.59 9.04", "O 1.46 6.74 8.80", "O 4.02 9.84 8.78", "O 4.20 7.01 8.87", "O 1.29 9.52 8.57", "O 0.48 10.46 10.98", "C 1.16 11.45 11.79", "C 0.68 11.53 13.23", "C 1.53 12.56 13.97", "C 1.12 12.80 15.42", "C 2.01 13.84 16.11", "C 1.66 14.06 17.58", "C 2.54 15.10 18.26", "C 2.20 15.30 19.74", "C 3.07 16.33 20.44", "C 2.73 16.51 21.92", "C 3.60 17.55 22.62", "C 3.26 17.72 24.10", "C 4.13 18.76 24.81", "C 3.79 18.93 26.29", "C 4.66 19.96 27.00", "C 4.33 20.14 28.48", "C 5.23 21.16 29.18", "C 4.88 21.35 30.65", "H 1.01 12.43 11.30", "H 2.25 11.24 11.77", "H -0.39 11.82 13.24", "H 0.75 10.54 13.72", "H 1.49 13.53 13.43", "H 2.59 12.24 13.94", "H 0.07 13.13 15.47", "H 1.17 11.85 15.98", "H 1.94 14.80 15.56", "H 3.07 13.53 16.03", "H 0.59 14.37 17.66", "H 1.73 13.10 18.12", "H 3.60 14.81 18.17", "H 2.45 16.07 17.73", "H 2.29 14.32 20.27", "H 1.13 15.59 19.84", "H 2.98 17.31 19.92", "H 4.14 16.04 20.34", "H 1.67 16.79 22.02", "H 2.84 15.53 22.44", "H 3.50 18.52 22.11", "H 4.67 17.27 22.52", "H 2.19 18.00 24.21", "H 3.36 16.74 24.62", "H 5.20 18.47 24.71", "H 4.03 19.73 24.29", "H 3.88 17.95 26.80", "H 2.72 19.22 26.39", "H 5.73 19.66 26.90", "H 4.58 20.93 26.48", "H 3.27 20.45 28.58", "H 4.41 19.16 29.00", "H 6.28 20.84 29.08", "H 5.15 22.13 28.65", "H 3.83 21.67 30.78", "H 5.52 22.12 31.12", "H 5.01 20.42 31.22", "O 5.35 5.28 10.85", "C 5.16 4.14 11.64", "C 4.54 4.43 13.00", "C 5.38 5.39 13.84", "C 4.89 5.56 15.28", "C 5.73 6.57 16.06", "C 5.34 6.73 17.53", "C 6.21 7.76 18.25", "C 5.86 7.94 19.73", "C 6.73 8.97 20.43", "C 6.39 9.15 21.91", "C 7.26 10.20 22.61", "C 6.93 10.37 24.09", "C 7.80 11.41 24.80", "C 7.46 11.58 26.28", "C 8.33 12.61 26.98", "C 7.99 12.79 28.46", "C 8.88 13.82 29.16", "C 8.54 14.01 30.64", "H 6.15 3.64 11.78", "H 4.50 3.42 11.10", "H 3.52 4.84 12.86", "H 4.42 3.47 13.53", "H 5.41 6.37 13.34", "H 6.43 5.03 13.85", "H 3.83 5.88 15.28", "H 4.91 4.58 15.79", "H 5.68 7.55 15.56", "H 6.80 6.26 16.01", "H 4.28 7.03 17.60", "H 5.41 5.75 18.04", "H 7.27 7.46 18.17", "H 6.13 8.73 17.74", "H 5.95 6.96 20.25", "H 4.79 8.23 19.82", "H 6.63 9.95 19.91", "H 7.79 8.68 20.33", "H 5.32 9.44 22.01", "H 6.49 8.18 22.43", "H 7.16 11.17 22.09", "H 8.33 9.91 22.51", "H 5.86 10.65 24.19", "H 7.02 9.39 24.61", "H 8.86 11.12 24.69", "H 7.70 12.38 24.28", "H 7.55 10.60 26.79", "H 6.39 11.87 26.38", "H 9.40 12.32 26.88", "H 8.24 13.59 26.46", "H 6.93 13.10 28.56", "H 8.08 11.82 28.98", "H 9.94 13.51 29.07", "H 8.81 14.79 28.63", "H 7.48 14.32 30.76", "H 9.17 14.79 31.11", "H 8.67 13.08 31.20", "O 2.42 8.51 10.83", "C 2.70 7.47 11.78", "C 2.39 7.90 13.21", "C 3.33 8.94 13.82", "C 3.01 9.18 15.30", "C 3.90 10.20 16.01", "C 3.54 10.38 17.48", "C 4.40 11.41 18.21", "C 4.04 11.58 19.68", "C 4.90 12.63 20.40", "C 4.56 12.80 21.88", "C 5.42 13.85 22.58", "C 5.08 14.02 24.06", "C 5.95 15.06 24.77", "C 5.61 15.23 26.25", "C 6.49 16.27 26.96", "C 6.15 16.45 28.44", "C 7.04 17.47 29.14", "C 6.69 17.66 30.62", "H 3.77 7.18 11.69", "H 2.09 6.58 11.52", "H 1.35 8.27 13.25", "H 2.41 6.99 13.84", "H 3.29 9.88 13.25", "H 4.38 8.58 13.73", "H 1.95 9.50 15.39", "H 3.07 8.21 15.84", "H 3.84 11.17 15.49", "H 4.96 9.88 15.93", "H 2.47 10.68 17.56", "H 3.62 9.40 18.00", "H 5.47 11.12 18.13", "H 4.32 12.39 17.70", "H 4.14 10.61 20.20", "H 2.98 11.87 19.77", "H 4.81 13.60 19.88", "H 5.97 12.34 20.31", "H 3.49 13.08 21.97", "H 4.66 11.83 22.40", "H 5.32 14.82 22.07", "H 6.49 13.56 22.48", "H 4.02 14.30 24.16", "H 5.18 13.05 24.58", "H 7.02 14.77 24.67", "H 5.85 16.04 24.25", "H 5.70 14.26 26.76", "H 4.55 15.52 26.35", "H 7.55 15.97 26.86", "H 6.39 17.24 26.44", "H 5.09 16.75 28.54", "H 6.23 15.47 28.96", "H 8.10 17.16 29.05", "H 6.96 18.44 28.61", "H 5.64 17.98 30.74", "H 7.33 18.43 31.09", "H 6.82 16.73 31.18", "H 5.27 2.31 9.54", "H 2.56 0.44 9.52", "H 1.07 9.64 10.98"]}, "run_times": ["rev-vdW-DF2 relaxation of a molecule in VASP, with the learned potential PET-MAD-S choosing the steps, 2 runs (57 atoms): 377 to 434 s each on 32 vCPUs (AMD EPYC).", "single points of a molecule in VASP, in rev-vdW-DF2, optB88-vdW, BEEF-vdW (57 atoms): 462 s on 32 vCPUs (AMD EPYC).", "single points of a molecule in VASP, in r²SCAN+rVV10 (57 atoms): 810 s on 32 vCPUs (AMD EPYC).", "search over packings with the learned potential PET-MAD-S and D3, 6 runs (79 to 223 atoms): 686 to 3,142 s each on 32 vCPUs (AMD EPYC, Intel Xeon).", "rev-vdW-DF2 relaxation in VASP, with the learned potential PET-MAD-S choosing the steps, 8 runs (52 to 223 atoms): 612 to 2,941 s each on 32 vCPUs (AMD EPYC).", "single points in VASP, in rev-vdW-DF2, optB88-vdW, BEEF-vdW, 3 runs (52 to 223 atoms): 437 to 1,286 s each on 32 vCPUs (AMD EPYC).", "single points in VASP, in r²SCAN+rVV10, 4 runs (26 to 223 atoms): 527 to 3,182 s each on 32 vCPUs (AMD EPYC).", "single points in VASP, in rev-vdW-DF2, with spin, 2 runs (83 to 223 atoms): 408 to 1,519 s each on 32 vCPUs (AMD EPYC).", "search over packings with the learned potential PET-MAD-S and D3, 6 runs (35 to 83 atoms): 126 to 723 s each on 16 vCPUs (AMD EPYC, Intel Xeon).", "rev-vdW-DF2 relaxation in VASP, with the learned potential PET-MAD-S choosing the steps, 2 runs (26 atoms): 502 to 939 s each on 16 vCPUs (AMD EPYC).", "single points in VASP, in rev-vdW-DF2, optB88-vdW, BEEF-vdW (26 atoms): 754 s on 16 vCPUs (AMD EPYC)."]}